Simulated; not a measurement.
{"property": "local vibrational modes of a defect", "host": "silicon", "formula": "Si", "defect": "B on a site of Si paired with an interstitial Li", "symbol": "B_Si–Li_i", "charge": "0", "space_group_of_the_host": "Fd-3m", "series": ["Local modes of B on a site of Si paired with another defect, in silicon", "Local modes of B_Si–Li_i in silicon, by charge", "Local modes of B_Si–Li_i(0) across hosts"], "method": "Every value is calculated by DFT, and not measured, in the plane-wave PAW program VASP 6.6.1, and is in the meta-GGA r²SCAN unless it's under another method's name. The cell has 216 sites, on the lattice of r²SCAN in our DFT code, with one mean-value k-point, a cutoff of 500 eV and the PAW files B_GW, Li_sv_GW and Si. Each run began with a rough one in PBEsol. The form and spin that it starts from were the lowest at this charge in HSE06, in a search of many sites, shapes and spins in our DFT code, on an earlier build, in which this charge is stable for some Fermi levels. That leaves out states whose carrier spreads into the host's bands. Such a search misses a lower form in about 4% of cases. r²SCAN relaxed that start, and moved each light atom (B#2 and Li#1) by ±0.02 Å along three axes. The other force constants began as the perfect supercell's in r²SCAN, with guessed springs for new bonds. Those that a local mode needs were then calculated, by further moves along it, until at least 95% of it lay along calculated moves. That analysis is by our own code. To compare methods, r²SCAN, the screened hybrid HSE06 and the GGAs PBEsol and RPBE were each set to relax the defect in a cell of 64 sites with one k-point, and to move it there along the highest of those modes, up to three (only the highest of a degenerate set), allowing for a small change in their shape. All keep that one lattice. Each method's own would change its values. There is no dispersion term, spin–orbit coupling, temperature or zero-point expansion of the lattice.", "lab_check": "For modes of heavier atoms, r²SCAN passed a check against 45 measured lines in semiconductors, with none in an oxide. It found no mode for one. Its harmonic values of the rest were 2.0% off on average and 9% at worst, and its changes between defects in one host were 8% off, with the right sign in 269 of the 270 that were over 3%. HSE06 was about 2% off, and PBEsol and RPBE 3 to 4% too low. Over both H and heavier atoms, 45 isotope shifts were 4.6% off. Most of the measured lines were read in abstracts, reviews and tables, and no mode in a gap of the host's bands was among them.", "known_error": "In four defects in silicon, a 2×2×2 k-mesh changed the local modes in this cell by at most 1.3%. But it changed the two of H beside Pt by 6% and 25%, and H beside Ag didn't converge on it, so a defect with a deep level and a soft bond can be much further off. Harder PAW files at 950 eV changed 115 defects' modes by 0.5% on average and 7% at most. Moving every atom changed three defects' by at most 0.2%. A mode near a band's edge can count as local in one cell and not in another, and one can be missed if it's weakly localised, above all in a gap, or if it lies mostly on a displaced neighbour. Under 1,000 cm⁻¹ HSE06's values, which come from its forces, are now and then rough. ", "definitions": "A local mode here lies outside the perfect crystal's phonon bands (over 1% above their top, or in a gap and 2.5% clear of them), and has at least 30% of its kinetic energy on the light atoms and their neighbours. The defect's other atoms may have modes of their own, which are given apart, and only where they were calculated and lie over 2% above the bands. The point group is that of the atoms within about 3 Å of the defect, to 0.05 Å. Modes that it makes degenerate are given as one, at their mean, since the cell's shape and its k-points can split them, and can lower the point group too. Wavenumbers are harmonic unless they're called anharmonic, and are for each element's commonest isotope. Whether a mode shows in infrared absorption or Raman scattering isn't calculated. A light atom's force constants and own wavenumbers are with every other atom held, along its three principal axes, and aren't lines of a spectrum. Its quartiles are those of the wavenumbers among which its kinetic energy along that axis is shared once all atoms move. Inside the host's bands these are rough, since they rest mostly on the perfect crystal's force constants, and are no sharp lines. A small v is a vacancy.", "structure_in_r²SCAN": {"shape": "One Li lies between the sites, with 1 B at 2.21 Å and 9 Si at 2.44 to 2.80 Å. One B lies on a 4-fold site of Si, with 4 Si at 2.09 to 2.14 Å and 1 Li at 2.21 Å. Those two atoms are 2.21 Å apart.", "point_group": "C3v", "atoms_Å": {"Li#1": "0.000 0.000 0.000", "B#2": "-1.274 -1.273 1.274", "Si#3": "-2.480 -2.480 2.481", "Si#4": "-0.066 -2.555 0.065", "Si#5": "-2.556 -0.065 0.064", "Si#6": "-0.065 -0.064 2.555", "Si#7": "1.435 -1.353 -1.434", "Si#8": "-1.353 1.436 -1.434", "Si#9": "1.435 1.435 1.353", "Si#10": "0.077 0.077 -2.794", "Si#11": "0.077 2.796 -0.076", "Si#12": "2.796 0.077 -0.076"}, "largest_force_left_eV/Å": 0.01}, "electrons_in_r²SCAN": {"net_spin_μB": 0, "least_gap_within_one_spin_at_the_k_point_eV": 1.1, "energies_of_other_net_spins_above_it_unrelaxed_with_64_sites_and_one_k_point_eV": {"2 μB": 1.29}}, "top_of_the_host's_phonon_bands_in_r²SCAN": "519 cm⁻¹, from the force constants of a perfect cell of 216 sites.", "local_modes": [{"r²SCAN_wavenumber_cm⁻¹": 650, "degeneracy": 1, "lies": "25% above the host's phonon bands", "motion": "It mainly stretches Si#3–B#2.", "shares_of_its_kinetic_energy": {"B#2": 0.83, "Si#3": 0.1, "Li#1": 0.05}, "moves_for_a_longest_of_1": {"Li#1": "0.18 0.18 -0.18", "B#2": "-0.58 -0.58 0.58", "Si#3": "0.12 0.12 -0.12", "Si#4": "0.04 0.01 -0.04", "Si#5": "0.01 0.04 -0.04", "Si#6": "0.04 0.04 -0.01"}, "changes_of_bonds_with_those_moves": {"B#2–Si#3": -1.21, "B#2–Si#4": 0.34, "B#2–Si#5": 0.34, "B#2–Si#6": 0.34, "Li#1–B#2": 1.32, "Li#1–Si#7": -0.11, "Li#1–Si#8": -0.11, "Li#1–Si#9": -0.11, "Li#1–Si#4": 0.18, "Li#1–Si#6": 0.18, "Li#1–Si#5": 0.18, "Li#1–Si#10": -0.2, "Li#1–Si#12": -0.2, "Li#1–Si#11": -0.2}, "direction_of_B#2's_move": "0° from a ⟨111⟩ direction", "isotopes_in_r²SCAN": [{"change": "¹⁰B in place of ¹¹B at B#2", "wavenumber_cm⁻¹": 676, "shift_cm⁻¹": 26.3}, {"change": "⁶Li in place of ⁷Li at Li#1", "wavenumber_cm⁻¹": 653, "shift_cm⁻¹": 3.2}, {"change": "³⁰Si in place of ²⁸Si at Si#3", "wavenumber_cm⁻¹": 648, "shift_cm⁻¹": -2.0}], "by_method_with_64_sites_and_one_k_point_cm⁻¹": {"r²SCAN": 638, "HSE06": 645, "PBEsol": 635, "RPBE": 638}, "methods'_range_as_%_of_their_mean": 1.7}, {"r²SCAN_wavenumber_cm⁻¹": 564, "degeneracy": 2, "split_in_this_cell_into_cm⁻¹": [564, 563], "lies": "9% above the host's phonon bands", "shares_of_its_kinetic_energy": {"B#2": 0.72, "Si#4": 0.07, "Si#6": 0.07, "Si#5": 0.07}, "isotopes_in_r²SCAN": [{"change": "¹⁰B in place of ¹¹B at B#2", "wavenumber_cm⁻¹": 584, "shift_cm⁻¹": 20.4}], "by_method_with_64_sites_and_one_k_point_cm⁻¹": {"r²SCAN": 564, "HSE06": 578, "PBEsol": 580, "RPBE": 572}, "methods'_range_as_%_of_their_mean": 2.9}], "light_atoms_in_r²SCAN": [{"atom": "B#2", "neighbours_Å": {"Si#3": 2.09, "Si#4": 2.136, "Si#5": 2.136, "Si#6": 2.137, "Li#1": 2.206}, "principal_axes": [{"axis": "-0.58 -0.58 0.58", "force_constant_eV/Å²": 14.7, "own_wavenumber_cm⁻¹": 603, "quartiles_cm⁻¹": [650, 650, 650]}, {"axis": "-0.60 0.78 0.18", "force_constant_eV/Å²": 10.7, "own_wavenumber_cm⁻¹": 515, "quartiles_cm⁻¹": [480, 560, 560]}, {"axis": "0.56 0.24 0.80", "force_constant_eV/Å²": 10.7, "own_wavenumber_cm⁻¹": 514, "quartiles_cm⁻¹": [480, 560, 560]}]}, {"atom": "Li#1", "neighbours_Å": {"B#2": 2.206, "Si#7": 2.438, "Si#8": 2.439, "Si#9": 2.439, "Si#4": 2.557, "Si#6": 2.557, "Si#5": 2.557, "Si#10": 2.796, "Si#12": 2.798, "Si#11": 2.798}, "principal_axes": [{"axis": "0.63 -0.77 -0.08", "force_constant_eV/Å²": 4.76, "own_wavenumber_cm⁻¹": 429, "quartiles_cm⁻¹": [360, 430, 520]}, {"axis": "0.57 0.40 0.72", "force_constant_eV/Å²": 4.71, "own_wavenumber_cm⁻¹": 427, "quartiles_cm⁻¹": [360, 430, 520]}, {"axis": "0.52 0.50 -0.69", "force_constant_eV/Å²": 4.51, "own_wavenumber_cm⁻¹": 418, "quartiles_cm⁻¹": [360, 400, 470]}]}], "bonds_by_method_with_64_sites_and_one_k_point_Å": {"mean from B#2 to Si#3, Si#4, Si#5 and Si#6": {"r²SCAN": 2.13, "HSE06": 2.127, "PBEsol": 2.116, "RPBE": 2.122}, "Li#1–B#2": {"r²SCAN": 2.213, "HSE06": 2.211, "PBEsol": 2.221, "RPBE": 2.224}}, "host_crystal": {"primitive_cell_Å": ["0.0000 2.7221 -2.7221", "-2.7221 -2.7221 0.0000", "0.0000 2.7221 2.7221"], "supercell_matrices": {"216 sites": [[-3, -6, -3], [-3, 0, 3], [-3, 0, -3]], "64 sites": [[-2, -4, -2], [-2, 0, 2], [-2, 0, -2]]}}, "run_times": ["r²SCAN relaxation, force constants and local modes, in VASP, in the main cell (217 atoms): 9,831 s on 32 vCPUs (Intel Xeon).", "r²SCAN relaxation and displacements, in VASP, in the small cell (65 atoms): 333 s on 16 vCPUs (Intel Xeon).", "HSE06 relaxation and displacements, in VASP, in the small cell (65 atoms): 889 s on 16 vCPUs (AMD EPYC).", "PBEsol relaxation and displacements, in VASP, in the small cell (65 atoms): 110 s on 16 vCPUs (AMD EPYC).", "RPBE relaxation and displacements, in VASP, in the small cell (65 atoms): 86 s on 16 vCPUs (AMD EPYC).", "r²SCAN single point at another spin, in VASP, in the small cell (65 atoms): 77 s on 16 vCPUs (AMD EPYC)."]}